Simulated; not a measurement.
{"subject": "Diffusion of Cu along the Σ5 (310)[001] symmetric tilt boundary of Ir (fcc)", "series": ["Solutes and the host's own atoms diffusing along the Σ5 (310)[001] symmetric tilt boundary of Ir (fcc), in which the moving element changes", "Diffusion of Cu along grain boundaries of Ir (fcc), in which the boundary changes", "Diffusion of Cu along the Σ5 (310)[001] symmetric tilt boundary of metals, in which the host changes"], "method": "Plane-wave PAW r²SCAN, at a cutoff of 570 eV, with no spin–orbit coupling, zero-point energy, tunnelling or entropy. The periodic cell has 176 sites and one defect, 9.8 Å from its images. Its size is fixed, as are the atoms at its second boundary, 13.8 Å away. The perfect crystal's cell has 108 sites, and meshes that are about as dense. A learned potential proposed the defect's forms and the hops between them, some of several atoms at once, within about 4.5 Å of the boundary. An optimiser of ours then relaxed on r²SCAN's forces the forms that might be lowest, and the forms and saddles of the lowest routes, aiming at 0.03 eV/Å, on 4 k-points and with a Gaussian smearing of 0.25 eV. Those runs had no spin. It passed by those of the host's hops that the potential, corrected by the case's DFT results, put about 0.3 eV or more under their route's top. Hops in which atoms pass from site to site in a ring round the cell were left out. Each relaxed hop was traced from end to end, in steps that move no atom by more than about 1 Å, so a short one may have no points but its ends and its top. No frequencies were calculated. Each energy is a single point on 23 k-points, with a search for lower electronic states, extrapolated from a smearing of 0.15 eV. There the program solves a few k-points and interpolates to the rest, and the search's trials take a coarser mesh. The other methods are such single points on r²SCAN's deciding structures, on 23 k-points, scaled to their own volume of Ir: PBEsol (360 eV, lengths × 0.9959) and RPBE (360 eV, lengths × 1.011). Lengths, charges and moments are r²SCAN's. A route is a chain of hops that carries Cu on without end, at least partly along the named direction, and its migration barrier is its highest point over that defect's lowest form. A guest and its vacancy or extra atom travel together, within about half the cell's width, so routes on which they part are left out. Each activation energy counts from the lowest state in its own cell, so where the boundary binds the mover it can have a higher one than the crystal and still carry more. An activation energy adds the cost of forming that defect from the lowest state of Cu in the same cell, with the host's atoms taken from or given to the perfect crystal.", "known_errors": "In random cases without a gap, a second search, twice as hard and on another potential, changed the easiest direction's value by 0.03 eV on average (2% of the mean value), and by over 0.1 eV in 4 of 32, and the other direction's by 0.02 eV on average (1% of the mean value), and by over 0.1 eV in 3 of 32. In tests, mostly of metals' grain boundaries, a new search in a cell of about twice the area changed the easiest direction's value by 0.15 eV on average (8% of the mean value), and by over 0.1 eV in 7 of 12, and the other direction's by 0.13 eV on average (6% of the mean value), and by over 0.1 eV in 3 of 11. One ordered boundary or interface at 0 K isn't a real one, which is more disordered and has many routes.", "lab_check": "This sort missed its lab check, of activation energies in metals. Differences between guests in one metal were off by 0.41 eV, or 148% of their measured size. Differences between metals' self-diffusion were off by 0.50 eV, or 54% of their measured size. Most guests' measurements are of the triple product, which includes segregation, and were compared with the route's top over the guest in the perfect crystal. The median of three of our higher-energy boundaries stood for a polycrystal. Each was taken in its easiest direction, though a real polycrystal needs the harder ones too.", "clean_boundary": {"method": "r²SCAN", "crystal": "fcc", "sigma": 5, "disorientation_deg": 36.87, "energy_J_m2": 1.66, "excess_volume_A": 0.41, "work_of_separation_J_m2": 5.01, "roomiest_hole_radius_A": 2.13, "roomiest_hole_radius_in_the_bulk_A": 1.92, "repeat_in_coincidence_cells": 1, "found_by": "A search of 1,660 trials on interatomic potentials, ranked by the learned PET-MAD, varied the grains' slide, the boundary's number of atoms and its repeat, at the crystal's composition. r²SCAN relaxed the lowest candidates, and this is the lowest of those that ended soundly, or the simplest that ties with it."}, "in_the_perfect_crystal": [{"defect": "Cu on a site", "searched": {"PET-MAD": {"starts": 5, "forms": 1}, "r²SCAN": {"forms": 1}}, "forms": [{"form": "A", "Cu": {"neighbours_A": {"Ir": [2.71, 2.71, 2.71, 2.71, 2.71, 2.71, 2.72, 2.72, 2.72, 2.72, 2.72, 2.72]}, "next_atom_beyond_those_A": 3.83, "Voronoi_volume_A3": 14.2, "from_the_nearest_Ir_site_A": 0.0, "Bader_charge_e": 0.39}, "over_the_lowest_form_eV": {"r²SCAN": 0.0}}], "lowest_form_over_the_lowest_state_of_Cu_here_eV": {"r²SCAN": 0.0, "PBEsol": 0.0, "RPBE": 0.0}}, {"defect": "Cu in place of Ir, with one Ir vacancy", "searched": {"PET-MAD": {"starts": 20, "forms": 4, "paths": 6}, "r²SCAN": {"forms": 3, "paths": 2}}, "forms": [{"form": "A", "Cu": {"neighbours_A": {"Ir": [2.71, 2.71, 2.71, 2.71, 2.71, 2.72, 2.72, 2.72, 2.72, 2.72, 2.73, 2.73]}, "next_atom_beyond_those_A": 3.83, "Voronoi_volume_A3": 14.2, "from_the_nearest_Ir_site_A": 0.01, "Bader_charge_e": 0.39}, "emptiest_Ir_site_before_it_was_emptied": {"neighbours_A": {"Ir": [2.72, 2.72, 2.72, 2.72, 2.72, 2.72, 2.72, 2.72, 2.72, 2.72, 2.72, 2.72]}, "next_atom_beyond_those_A": 3.84, "Voronoi_volume_A3": 14.2}, "nearest_atom_to_that_site_now_A": 2.67, "Cu_to_that_A": 4.7, "over_the_lowest_form_eV": {"r²SCAN": 0.0}}, {"form": "B", "Cu": {"neighbours_A": {"Ir": [2.67, 2.67, 2.67, 2.67, 2.69, 2.69, 2.75, 2.75, 2.75, 2.75, 2.8]}, "next_atom_beyond_those_A": 3.74, "Voronoi_volume_A3": 15.4, "from_the_nearest_Ir_site_A": 0.09, "Bader_charge_e": 0.38}, "emptiest_Ir_site_before_it_was_emptied": {"neighbours_A": {"Ir": [2.72, 2.72, 2.72, 2.72, 2.72, 2.72, 2.72, 2.72, 2.72, 2.72, 2.72, 2.72]}, "next_atom_beyond_those_A": 3.84, "Voronoi_volume_A3": 14.2}, "nearest_atom_to_that_site_now_A": 2.63, "Cu_to_that_A": 2.63, "over_the_lowest_form_eV": {"r²SCAN": 0.06}}], "lowest_form_over_the_lowest_state_of_Cu_here_eV": {"r²SCAN": 1.66, "PBEsol": 1.9, "RPBE": 1.57}, "main_hops": [{"hop": 1, "between_forms": ["B", "B"], "atoms_that_move_A": [["Cu", 2.54]], "Cu_at_the_top": {"neighbours_A": {"Ir": [2.43, 2.43, 2.43, 2.43]}, "next_atom_beyond_those_A": 2.98, "Voronoi_volume_A3": 17.5, "Bader_charge_e": 0.39}, "top_over_its_two_ends_eV": {"r²SCAN": [0.8, 0.8]}, "top_over_the_lowest_form_eV": {"r²SCAN": 0.86}}, {"hop": 2, "between_forms": ["B", "B"], "atoms_that_move_A": [["Ir", 2.68]], "Ir_at_the_top": {"neighbours_A": {"Cu": [2.42], "Ir": [2.45, 2.5, 2.55, 2.78, 2.78, 3.09, 3.09]}, "next_atom_beyond_those_A": 3.49, "Voronoi_volume_A3": 17.7, "Bader_charge_e": 0.03}, "top_over_its_two_ends_eV": {"r²SCAN": [2.3, 2.3]}, "top_over_the_lowest_form_eV": {"r²SCAN": 2.36}}], "lowest_route_in_any_direction": {"hops_in_a_repeat": 4, "repeat_A": 2.72, "highest_hop": 2, "migration_barrier_eV": {"r²SCAN": 2.36, "PBEsol": 2.46, "RPBE": 2.24}}}, {"defect": "Cu as an interstitial, or on a site beside an interstitial Ir atom", "not_calculated": "The learned potential put this defect's forms, and any routes that it found, over 1 eV above another's."}], "at_the_boundary": [{"defect": "Cu on a site", "searched": {"PET-MAD": {"starts": 23, "forms": 7}, "r²SCAN": {"forms": 3}}, "forms": [{"form": "A", "Cu": {"height_A": 4.21, "neighbours_A": {"Ir": [2.65, 2.68, 2.69, 2.69, 2.69, 2.69, 2.7, 2.72, 2.73, 2.73, 2.75, 2.75]}, "next_atom_beyond_those_A": 3.77, "Voronoi_volume_A3": 14.0, "from_the_nearest_Ir_site_A": 0.02, "Bader_charge_e": 0.38}, "over_the_lowest_form_eV": {"r²SCAN": 0.0}}, {"form": "B", "Cu": {"height_A": 1.01, "neighbours_A": {"Ir": [2.74, 2.74, 2.76, 2.76, 2.76, 2.76, 2.77, 2.77, 2.79, 2.81]}, "next_atom_beyond_those_A": 3.35, "Voronoi_volume_A3": 16.8, "from_the_nearest_Ir_site_A": 0.08, "Bader_charge_e": 0.4}, "over_the_lowest_form_eV": {"r²SCAN": 0.02}}], "lowest_form_over_the_lowest_state_of_Cu_here_eV": {"r²SCAN": 0.0, "PBEsol": 0.0, "RPBE": 0.0}}, {"defect": "Cu in place of Ir, with one Ir vacancy", "searched": {"PET-MAD": {"starts": 169, "forms": 184, "paths": 1255}, "r²SCAN": {"forms": 22, "paths": 15, "further_tops_looked_at": 11}}, "forms": [{"form": "A", "Cu": {"height_A": 1.01, "neighbours_A": {"Ir": [2.74, 2.74, 2.76, 2.76, 2.76, 2.77, 2.79, 2.8, 2.82, 2.83]}, "next_atom_beyond_those_A": 3.33, "Voronoi_volume_A3": 16.9, "from_the_nearest_Ir_site_A": 0.08, "Bader_charge_e": 0.4}, "emptiest_Ir_site_before_it_was_emptied": {"height_A": 4.19, "neighbours_A": {"Ir": [2.68, 2.7, 2.7, 2.7, 2.7, 2.7, 2.71, 2.72, 2.72, 2.73, 2.75, 2.75]}, "next_atom_beyond_those_A": 3.76, "Voronoi_volume_A3": 14.1}, "nearest_atom_to_that_site_now_A": 2.58, "Cu_to_that_A": 4.81, "over_the_lowest_form_eV": {"r²SCAN": 0.0}}, {"form": "B", "Cu": {"height_A": 1.02, "neighbours_A": {"Ir": [2.74, 2.74, 2.75, 2.75, 2.75, 2.76, 2.77, 2.79, 2.79, 2.83]}, "next_atom_beyond_those_A": 3.35, "Voronoi_volume_A3": 16.8, "from_the_nearest_Ir_site_A": 0.07, "Bader_charge_e": 0.4}, "emptiest_Ir_site_before_it_was_emptied": {"height_A": 4.19, "neighbours_A": {"Ir": [2.68, 2.7, 2.7, 2.7, 2.7, 2.7, 2.71, 2.72, 2.72, 2.73, 2.75, 2.75]}, "next_atom_beyond_those_A": 3.76, "Voronoi_volume_A3": 14.1}, "nearest_atom_to_that_site_now_A": 2.58, "Cu_to_that_A": 4.8, "over_the_lowest_form_eV": {"r²SCAN": 0.01}}, {"form": "C", "Cu": {"height_A": 0.98, "neighbours_A": {"Ir": [2.72, 2.72, 2.75, 2.75, 2.77, 2.77, 2.78, 2.78, 2.8, 2.83]}, "next_atom_beyond_those_A": 3.33, "Voronoi_volume_A3": 16.9, "from_the_nearest_Ir_site_A": 0.11, "Bader_charge_e": 0.39}, "emptiest_Ir_site_before_it_was_emptied": {"height_A": 1.09, "neighbours_A": {"Ir": [2.72, 2.72, 2.72, 2.74, 2.74, 2.74, 2.77, 2.77, 2.78, 2.78]}, "next_atom_beyond_those_A": 3.46, "Voronoi_volume_A3": 16.6}, "nearest_atom_to_that_site_now_A": 2.68, "Cu_to_that_A": 3.66, "over_the_lowest_form_eV": {"r²SCAN": 0.3}}, {"form": "D", "Cu": {"height_A": 1.04, "neighbours_A": {"Ir": [2.69, 2.7, 2.73, 2.74, 2.74, 2.76, 2.78, 2.83, 2.84]}, "next_atom_beyond_those_A": 3.32, "Voronoi_volume_A3": 17.6, "from_the_nearest_Ir_site_A": 0.09, "Bader_charge_e": 0.38}, "emptiest_Ir_site_before_it_was_emptied": {"height_A": 1.81, "neighbours_A": {"Ir": [2.5, 2.64, 2.65, 2.65, 2.67, 2.68, 2.71, 2.71, 2.74, 2.74]}, "next_atom_beyond_those_A": 3.69, "Voronoi_volume_A3": 14.9}, "nearest_atom_to_that_site_now_A": 2.32, "Cu_to_that_A": 2.68, "over_the_lowest_form_eV": {"r²SCAN": 0.3}}, {"form": "E", "Cu": {"height_A": 0.99, "neighbours_A": {"Ir": [2.73, 2.73, 2.75, 2.75, 2.75, 2.77, 2.77, 2.78, 2.79, 2.83]}, "next_atom_beyond_those_A": 3.32, "Voronoi_volume_A3": 16.8, "from_the_nearest_Ir_site_A": 0.1, "Bader_charge_e": 0.39}, "emptiest_Ir_site_before_it_was_emptied": {"height_A": 1.09, "neighbours_A": {"Ir": [2.72, 2.72, 2.72, 2.74, 2.74, 2.74, 2.77, 2.77, 2.78, 2.78]}, "next_atom_beyond_those_A": 3.46, "Voronoi_volume_A3": 16.6}, "nearest_atom_to_that_site_now_A": 2.67, "Cu_to_that_A": 3.67, "over_the_lowest_form_eV": {"r²SCAN": 0.31}}, {"form": "F", "Cu": {"height_A": 1.85, "neighbours_A": {"Ir": [2.47, 2.57, 2.61, 2.63, 2.63, 2.63, 2.71, 2.73, 2.76]}, "next_atom_beyond_those_A": 3.67, "Voronoi_volume_A3": 16.1, "from_the_nearest_Ir_site_A": 0.06, "Bader_charge_e": 0.33}, "emptiest_Ir_site_before_it_was_emptied": {"height_A": 1.09, "neighbours_A": {"Ir": [2.72, 2.72, 2.72, 2.74, 2.74, 2.74, 2.77, 2.77, 2.78, 2.78]}, "next_atom_beyond_those_A": 3.46, "Voronoi_volume_A3": 16.6}, "nearest_atom_to_that_site_now_A": 2.68, "Cu_to_that_A": 2.71, "over_the_lowest_form_eV": {"r²SCAN": 0.33}}, {"form": "G", "Cu": {"height_A": 0.94, "neighbours_A": {"Ir": [2.72, 2.73, 2.73, 2.75, 2.76, 2.79, 2.82, 2.84, 2.84]}, "next_atom_beyond_those_A": 3.26, "Voronoi_volume_A3": 18.1, "from_the_nearest_Ir_site_A": 0.16, "Bader_charge_e": 0.4}, "emptiest_Ir_site_before_it_was_emptied": {"height_A": 0.59, "neighbours_A": {"Ir": [2.5, 2.63, 2.63, 2.64, 2.66, 2.77, 2.77, 2.78, 2.78]}, "next_atom_beyond_those_A": 3.26, "Voronoi_volume_A3": 15.4}, "nearest_atom_to_that_site_now_A": 2.41, "Cu_to_that_A": 2.66, "over_the_lowest_form_eV": {"r²SCAN": 0.67}}, {"form": "H", "Cu": {"height_A": 1.0, "neighbours_A": {"Ir": [2.7, 2.74, 2.74, 2.76, 2.76, 2.76, 2.76, 2.77, 2.79, 2.8]}, "next_atom_beyond_those_A": 3.33, "Voronoi_volume_A3": 16.7, "from_the_nearest_Ir_site_A": 0.1, "Bader_charge_e": 0.39}, "emptiest_Ir_site_before_it_was_emptied": {"height_A": 0.59, "neighbours_A": {"Ir": [2.5, 2.63, 2.63, 2.64, 2.66, 2.77, 2.77, 2.78, 2.78]}, "next_atom_beyond_those_A": 3.26, "Voronoi_volume_A3": 15.4}, "nearest_atom_to_that_site_now_A": 2.06, "Cu_to_that_A": 5.59, "host_atoms_well_off_their_sites": 1, "over_the_lowest_form_eV": {"r²SCAN": 0.86}}], "lowest_form_over_the_lowest_state_of_Cu_here_eV": {"r²SCAN": 1.29, "PBEsol": 1.55, "RPBE": 1.23}, "main_hops": [{"hop": 1, "between_forms": ["D", "F"], "atoms_that_move_A": [["Cu", 2.65]], "Cu_at_the_top": {"height_A": 1.4, "neighbours_A": {"Ir": [2.35, 2.43, 2.53, 2.73, 2.76, 2.88, 2.94]}, "next_atom_beyond_those_A": 3.27, "Voronoi_volume_A3": 18.2, "Bader_charge_e": 0.35}, "top_over_its_two_ends_eV": {"r²SCAN": [0.69, 0.66]}, "top_over_the_lowest_form_eV": {"r²SCAN": 0.99}}, {"hop": 2, "between_forms": ["E", "C"], "atoms_that_move_A": [["Cu", 3.59]], "Cu_at_the_top": {"height_A": 0.52, "neighbours_A": {"Ir": [2.39, 2.39, 2.45, 2.45, 2.84, 2.92, 2.96]}, "next_atom_beyond_those_A": 3.48, "Voronoi_volume_A3": 19.0, "Bader_charge_e": 0.36}, "top_over_its_two_ends_eV": {"r²SCAN": [0.91, 0.92]}, "top_over_the_lowest_form_eV": {"r²SCAN": 1.22}}, {"hop": 3, "between_forms": ["one that isn't listed", "one that isn't listed"], "atoms_that_move_A": [["Ir", 1.99]], "Ir_at_the_top": {"height_A": 0.56, "neighbours_A": {"Ir": [2.46, 2.53, 2.58, 2.69, 2.7, 3.09], "Cu": [2.9]}, "next_atom_beyond_those_A": 3.29, "Voronoi_volume_A3": 19.0, "Bader_charge_e": -0.01}, "top_over_the_lowest_form_eV": {"r²SCAN": 1.44}}, {"hop": 4, "between_forms": ["G", "one that isn't listed"], "atoms_that_move_A": [["Ir", 2.78]], "Ir_at_the_top": {"height_A": 0.14, "neighbours_A": {"Ir": [2.4, 2.55, 2.56, 2.66, 2.87], "Cu": [2.79]}, "next_atom_beyond_those_A": 3.28, "Voronoi_volume_A3": 19.2, "Bader_charge_e": -0.01}, "top_over_the_lowest_form_eV": {"r²SCAN": 1.49}}, {"hop": 5, "between_forms": ["one that isn't listed", "C"], "atoms_that_move_A": [["Ir", 2.11]], "Ir_at_the_top": {"height_A": 0.55, "neighbours_A": {"Ir": [2.45, 2.52, 2.58, 2.7, 2.87, 3.1], "Cu": [2.67]}, "next_atom_beyond_those_A": 3.34, "Voronoi_volume_A3": 19.0, "Bader_charge_e": -0.02}, "top_over_the_lowest_form_eV": {"r²SCAN": 1.5}}, {"hop": 6, "between_forms": ["H", "E"], "atoms_that_move_A": [["Ir", 2.06]], "Ir_at_the_top": {"height_A": 0.55, "neighbours_A": {"Ir": [2.48, 2.54, 2.57, 2.7, 2.7, 2.88, 3.08]}, "next_atom_beyond_those_A": 3.31, "Voronoi_volume_A3": 19.2, "Bader_charge_e": 0.02}, "top_over_its_two_ends_eV": {"r²SCAN": [0.66, 1.21]}, "top_over_the_lowest_form_eV": {"r²SCAN": 1.52}}, {"hop": 7, "between_forms": ["D", "G"], "atoms_that_move_A": [["Ir", 2.22]], "Ir_at_the_top": {"height_A": 0.48, "neighbours_A": {"Ir": [2.53, 2.54, 2.71, 2.86], "Cu": [2.64]}, "next_atom_beyond_those_A": 3.22, "Voronoi_volume_A3": 19.2, "Bader_charge_e": -0.01}, "top_over_its_two_ends_eV": {"r²SCAN": [1.22, 0.85]}, "top_over_the_lowest_form_eV": {"r²SCAN": 1.52}}], "lowest_route_along_[001]": {"hops_in_a_repeat": 10, "repeat_A": {"[001]": 3.84, "[1-30]": 0.0}, "highest_hop": 7, "migration_barrier_eV": {"r²SCAN": 1.52, "PBEsol": 1.47, "RPBE": 1.32}}, "lowest_route_along_[1-30]": {"hops_in_a_repeat": 20, "repeat_A": {"[001]": 0.0, "[1-30]": 6.08}, "highest_hop": 6, "migration_barrier_eV": {"r²SCAN": 1.52, "PBEsol": 1.5, "RPBE": 1.32}}}, {"defect": "Cu as an interstitial, or on a site beside an interstitial Ir atom", "searched": {"PET-MAD": {"starts": 143, "forms": 64, "paths": 1593}, "r²SCAN": {"forms": 12, "paths": 9, "further_tops_looked_at": 5}}, "forms": [{"form": "A", "Cu": {"height_A": 0.81, "neighbours_A": {"Ir": [2.37, 2.37, 2.46, 2.5, 2.51, 2.52, 2.57, 2.74]}, "next_atom_beyond_those_A": 3.17, "Voronoi_volume_A3": 13.4, "from_the_nearest_Ir_site_A": 1.64, "Bader_charge_e": 0.28}, "host_atoms_well_off_their_sites": 1, "over_the_lowest_form_eV": {"r²SCAN": 0.0}}, {"form": "B", "Cu": {"height_A": 1.19, "neighbours_A": {"Ir": [2.44, 2.51, 2.51, 2.53, 2.57, 2.62, 2.83, 2.87, 3.04, 3.09]}, "next_atom_beyond_those_A": 3.45, "Voronoi_volume_A3": 14.9, "from_the_nearest_Ir_site_A": 1.57, "Bader_charge_e": 0.32}, "host_atoms_well_off_their_sites": 3, "over_the_lowest_form_eV": {"r²SCAN": 0.7}}, {"form": "C", "Cu": {"height_A": 1.97, "neighbours_A": {"Ir": [2.39, 2.44, 2.54, 2.54, 2.6, 2.63, 2.63, 2.66, 2.77, 3.0]}, "next_atom_beyond_those_A": 3.54, "Voronoi_volume_A3": 13.9, "from_the_nearest_Ir_site_A": 0.34, "Bader_charge_e": 0.31}, "Ir_atom_farthest_off_a_site": {"height_A": 0.73, "neighbours_A": {"Cu": [2.39], "Ir": [2.44, 2.52, 2.54, 2.55, 2.56, 2.66, 2.82, 2.86]}, "next_atom_beyond_those_A": 3.16, "Voronoi_volume_A3": 13.8, "from_the_nearest_Ir_site_A": 1.84}, "Cu_to_that_A": 2.39, "host_atoms_well_off_their_sites": 2, "over_the_lowest_form_eV": {"r²SCAN": 0.86}}, {"form": "D", "Cu": {"height_A": 0.06, "neighbours_A": {"Ir": [2.51, 2.52, 2.53, 2.65, 2.65, 2.67, 2.69, 2.7, 2.73]}, "next_atom_beyond_those_A": 3.06, "Voronoi_volume_A3": 14.8, "from_the_nearest_Ir_site_A": 1.3, "Bader_charge_e": 0.35}, "Ir_atom_farthest_off_a_site": {"height_A": 1.15, "neighbours_A": {"Ir": [2.46, 2.56, 2.57, 2.62, 2.66, 2.74, 2.87, 2.95, 3.05], "Cu": [2.52]}, "next_atom_beyond_those_A": 3.46, "Voronoi_volume_A3": 15.0, "from_the_nearest_Ir_site_A": 1.57}, "Cu_to_that_A": 2.52, "host_atoms_well_off_their_sites": 3, "over_the_lowest_form_eV": {"r²SCAN": 1.07}}, {"form": "E", "Cu": {"height_A": 1.88, "neighbours_A": {"Ir": [2.53, 2.58, 2.62, 2.64, 2.64, 2.65, 2.72, 2.72, 2.78, 2.79, 2.81, 2.81]}, "next_atom_beyond_those_A": 3.66, "Voronoi_volume_A3": 13.7, "from_the_nearest_Ir_site_A": 0.09, "Bader_charge_e": 0.4}, "Ir_atom_farthest_off_a_site": {"height_A": 1.19, "neighbours_A": {"Ir": [2.5, 2.55, 2.56, 2.57, 2.61, 2.68, 2.79, 2.85, 2.88]}, "next_atom_beyond_those_A": 3.19, "Voronoi_volume_A3": 15.2, "from_the_nearest_Ir_site_A": 1.48}, "Cu_to_that_A": 4.35, "host_atoms_well_off_their_sites": 4, "over_the_lowest_form_eV": {"r²SCAN": 1.24}}, {"form": "F", "Cu": {"height_A": 1.09, "neighbours_A": {"Ir": [2.65, 2.68, 2.73, 2.74, 2.75, 2.75, 2.75, 2.76, 2.8, 2.81]}, "next_atom_beyond_those_A": 3.49, "Voronoi_volume_A3": 16.4, "from_the_nearest_Ir_site_A": 0.03, "Bader_charge_e": 0.38}, "Ir_atom_farthest_off_a_site": {"height_A": 0.69, "neighbours_A": {"Ir": [2.4, 2.45, 2.46, 2.54, 2.6, 2.61, 2.63]}, "next_atom_beyond_those_A": 2.92, "Voronoi_volume_A3": 13.9, "from_the_nearest_Ir_site_A": 1.91}, "Cu_to_that_A": 4.4, "host_atoms_well_off_their_sites": 2, "over_the_lowest_form_eV": {"r²SCAN": 1.27}}, {"form": "G", "Cu": {"height_A": 0.79, "neighbours_A": {"Ir": [2.5, 2.54, 2.68, 2.68, 2.73, 2.82, 2.82, 2.87, 2.92]}, "next_atom_beyond_those_A": 3.21, "Voronoi_volume_A3": 16.1, "from_the_nearest_Ir_site_A": 0.39, "Bader_charge_e": 0.4}, "Ir_atom_farthest_off_a_site": {"height_A": 1.08, "neighbours_A": {"Ir": [2.47, 2.48, 2.51, 2.55, 2.57, 2.67, 2.68, 2.8]}, "next_atom_beyond_those_A": 3.12, "Voronoi_volume_A3": 14.7, "from_the_nearest_Ir_site_A": 1.45}, "Cu_to_that_A": 4.04, "host_atoms_well_off_their_sites": 2, "over_the_lowest_form_eV": {"r²SCAN": 1.41}}], "lowest_form_over_the_lowest_state_of_Cu_here_eV": {"r²SCAN": 0.52, "PBEsol": 0.48, "RPBE": 0.58}, "main_hops": [{"hop": 1, "between_forms": ["B", "C"], "atoms_that_move_A": [["Cu", 1.38], ["Ir", 1.3], ["Ir", 0.83]], "Cu_at_the_top": {"height_A": 1.45, "neighbours_A": {"Ir": [2.39, 2.43, 2.44, 2.44, 2.5, 2.54]}, "next_atom_beyond_those_A": 2.93, "Voronoi_volume_A3": 14.1, "Bader_charge_e": 0.3}, "top_over_its_two_ends_eV": {"r²SCAN": [0.37, 0.21]}, "top_over_the_lowest_form_eV": {"r²SCAN": 1.07}}, {"hop": 2, "between_forms": ["A", "D"], "atoms_that_move_A": [["Ir", 1.52], ["Ir", 1.42], ["Ir", 1.38], ["Ir", 1.37], ["Cu", 1.11]], "Cu_at_the_top": {"height_A": 0.12, "neighbours_A": {"Ir": [2.46, 2.5, 2.51, 2.59, 2.64, 2.64, 2.67, 2.7, 2.74, 3.05]}, "next_atom_beyond_those_A": 3.48, "Voronoi_volume_A3": 14.4, "Bader_charge_e": 0.34}, "top_over_its_two_ends_eV": {"r²SCAN": [1.44, 0.38]}, "top_over_the_lowest_form_eV": {"r²SCAN": 1.44}}, {"hop": 3, "between_forms": ["E", "C"], "atoms_that_move_A": [["Ir", 1.48], ["Ir", 1.43], ["Ir", 1.33], ["Ir", 1.31], ["Ir", 0.95]], "Ir_at_the_top": {"height_A": 1.4, "neighbours_A": {"Ir": [2.48, 2.49, 2.5, 2.53, 2.54, 2.67, 2.82, 2.93, 2.94, 3.2]}, "next_atom_beyond_those_A": 3.57, "Voronoi_volume_A3": 14.8, "Bader_charge_e": 0.01}, "top_over_its_two_ends_eV": {"r²SCAN": [0.4, 0.78]}, "top_over_the_lowest_form_eV": {"r²SCAN": 1.64}}, {"hop": 4, "between_forms": ["G", "F"], "atoms_that_move_A": [["Ir", 1.26], ["Ir", 1.26], ["Ir", 0.81]], "Ir_at_the_top": {"height_A": 0.54, "neighbours_A": {"Ir": [2.58, 2.59, 2.6, 2.7, 2.83, 2.87, 2.98, 2.99, 3.01, 3.02, 3.12, 3.14]}, "next_atom_beyond_those_A": 3.27, "Voronoi_volume_A3": 16.3, "Bader_charge_e": 0.02}, "top_over_its_two_ends_eV": {"r²SCAN": [0.33, 0.48]}, "top_over_the_lowest_form_eV": {"r²SCAN": 1.75}}], "lowest_route_along_[001]": {"hops_in_a_repeat": 6, "repeat_A": {"[001]": 3.85, "[1-30]": 0.0}, "highest_hop": 3, "migration_barrier_eV": {"r²SCAN": 1.64, "PBEsol": 1.68, "RPBE": 1.45}}, "lowest_route_along_[1-30]": {"hops_in_a_repeat": 12, "repeat_A": {"[001]": 0.0, "[1-30]": 6.08}, "highest_hop": 4, "migration_barrier_eV": {"r²SCAN": 1.75, "PBEsol": 1.77, "RPBE": 1.46}}}], "result": {"in the perfect crystal": {"carried_in_r²SCAN_by": "Cu in place of Ir, with one Ir vacancy", "activation_energy_eV": {"r²SCAN": 4.02, "PBEsol": 4.36, "RPBE": 3.81}}, "along [001]": {"carried_in_r²SCAN_by": "Cu as an interstitial, or on a site beside an interstitial Ir atom", "activation_energy_eV": {"r²SCAN": 2.16, "PBEsol": 2.16, "RPBE": 2.03}}, "along [1-30]": {"carried_in_r²SCAN_by": "Cu as an interstitial, or on a site beside an interstitial Ir atom", "activation_energy_eV": {"r²SCAN": 2.27, "PBEsol": 2.25, "RPBE": 2.04}}, "segregation_energy_eV_negative_if_bound": {"r²SCAN": -0.25, "PBEsol": -0.23, "RPBE": -0.28}, "easiest_top_over_the_lowest_state_in_the_perfect_crystal_eV": {"r²SCAN": 1.92, "PBEsol": 1.93, "RPBE": 1.76}, "easiest_direction_less_the_perfect_crystal_eV": {"r²SCAN": -1.86, "PBEsol": -2.2, "RPBE": -1.78}, "agreement": "The methods agree on the sign. In r²SCAN, PBEsol and RPBE the activation energy is lower along the boundary. They span 0.42 eV, or 19% of the largest.", "with_the_segregation_energy_counted": {"about": "That difference plus the segregation energy is the change in the activation energy of the flux of Cu, while it's dilute and in equilibrium with the perfect crystal. A strongly bound one soon fills its sites, and then gains less.", "easiest_direction_less_the_perfect_crystal_eV": {"r²SCAN": -2.1, "PBEsol": -2.43, "RPBE": -2.05}, "agreement": "The methods agree on the sign. In r²SCAN, PBEsol and RPBE that flux has a lower activation energy along the boundary. They span 0.38 eV, or 16% of the largest."}, "log10_rates": {"about": "The common logarithm of (kT/h) exp(−E/kT), per second, with that activation energy as E. The prefactor is assumed, and entropies and correlation are left out, so it may be off by a few powers of ten.", "at_100_C": {"easiest direction": {"r²SCAN": -16.3, "PBEsol": -16.3, "RPBE": -14.5, "spread": 1.8}, "perfect crystal": {"r²SCAN": -41.4, "PBEsol": -46.0, "RPBE": -38.6, "spread": 7.4}}, "at_400_C": {"easiest direction": {"r²SCAN": -3.0, "PBEsol": -3.0, "RPBE": -2.1, "spread": 0.9}, "perfect crystal": {"r²SCAN": -17.0, "PBEsol": -19.5, "RPBE": -15.4, "spread": 4.1}}}}, "structures": {"of": "Cu as an interstitial, or on a site beside an interstitial Ir atom, at the boundary, relaxed in r²SCAN", "cell_A": [[7.69, 6.0794, 0.0], [-7.69, 6.0794, 0.0], [0.0, 0.0, 27.5599]], "boundary_at_z_A": 13.78, "symbols": "Ir Ir Ir Ir Ir Ir Ir Ir Ir Ir Ir Ir Ir Ir Ir Ir Ir Ir Ir Ir Ir Ir Ir Ir Ir Ir Ir Ir Ir Ir Ir Ir Ir Ir Ir Ir Ir Ir Ir Ir Ir Ir Ir Ir Ir Ir Ir Ir Ir Ir Ir Ir Ir Ir Ir Ir Ir Ir Ir Ir Ir Ir Ir Ir Ir Ir Ir Ir Ir Ir Ir Ir Ir Ir Ir Ir Ir Ir Ir Ir Ir Ir Ir Ir Ir Ir Ir Ir Ir Ir Ir Ir Ir Ir Ir Ir Ir Ir Ir Ir Ir Ir Ir Ir Ir Ir Ir Ir Ir Ir Ir Ir Ir Ir Ir Ir Ir Ir Ir Ir Ir Ir Ir Ir Ir Ir Ir Ir Ir Ir Ir Ir Ir Ir Ir Ir Ir Ir Ir Ir Ir Ir Ir Ir Ir Ir Ir Ir Ir Ir Ir Ir Ir Ir Ir Ir Ir Ir Ir Ir Ir Ir Ir Ir Ir Ir Ir Ir Ir Ir Ir Ir Ir Ir Ir Ir Cu", "lowest_form_A": [[-0.96, 8.61, 0.59], [-2.88, 6.67, 1.09], [-0.96, 10.94, 1.81], [-0.96, 7.9, 25.75], [-2.88, 9.71, 26.47], [-0.96, 11.64, 26.97], [2.88, 2.53, 0.59], [0.96, 0.59, 1.09], [2.88, 4.87, 1.81], [2.88, 1.83, 25.75], [0.96, 3.63, 26.47], [2.88, 5.57, 26.97], [2.88, 8.61, 0.59], [0.96, 6.67, 1.09], [2.88, 10.94, 1.81], [2.88, 7.9, 25.75], [0.96, 9.71, 26.47], [2.88, 11.64, 26.97], [6.73, 8.61, 0.59], [4.81, 6.67, 1.09], [6.73, 10.94, 1.81], [6.73, 7.9, 25.75], [4.81, 9.71, 26.47], [6.73, 11.64, 26.97], [-2.88, 9.1, 2.31], [-0.96, 7.3, 2.91], [-2.89, 11.52, 3.53], [-0.96, 9.71, 4.18], [-2.88, 7.9, 4.75], [-0.96, 12.14, 5.36], [-2.89, 10.32, 5.97], [-0.96, 8.48, 6.6], [-2.88, 6.68, 7.16], [-0.96, 10.92, 7.77], [-2.87, 9.11, 8.42], [-0.96, 7.29, 9.05], [-2.88, 11.53, 9.56], [-0.96, 9.73, 10.25], [-0.96, 6.1, 11.47], [-3.09, 10.32, 11.92], [-0.96, 7.84, 13.84], [-3.01, 6.45, 13.18], [-2.99, 9.68, 14.38], [-0.96, 11.67, 14.94], [-2.9, 7.32, 15.56], [-0.96, 9.19, 16.12], [-2.89, 10.95, 16.74], [-0.96, 6.72, 17.34], [-2.88, 8.53, 17.98], [-0.96, 10.34, 18.57], [-2.88, 6.09, 19.15], [-0.96, 7.91, 19.77], [-2.89, 9.75, 20.4], [-0.96, 11.55, 20.99], [-2.88, 7.3, 21.59], [-0.96, 9.12, 22.21], [-2.88, 10.95, 22.81], [-0.96, 6.68, 23.38], [-2.88, 8.49, 24.02], [-0.96, 10.34, 24.65], [-2.88, 12.14, 25.25], [0.96, 3.01, 2.31], [2.89, 1.22, 2.91], [0.96, 5.45, 3.53], [2.88, 3.63, 4.18], [0.96, 1.82, 4.74], [2.88, 6.06, 5.34], [0.96, 4.24, 5.96], [2.89, 2.41, 6.58], [0.98, 0.61, 7.16], [2.87, 4.84, 7.78], [0.94, 3.02, 8.38], [2.89, 1.2, 8.99], [0.94, 5.46, 9.58], [2.84, 3.62, 10.18], [0.95, 1.77, 10.83], [2.88, -0.0, 11.4], [0.95, 4.19, 11.94], [2.87, 2.39, 12.66], [0.97, 0.49, 13.19], [0.96, 3.55, 14.37], [2.87, 5.5, 14.93], [0.96, 1.22, 15.61], [2.86, 3.06, 16.14], [0.95, 4.86, 16.71], [2.88, 0.64, 17.34], [0.95, 2.45, 17.99], [2.88, 4.27, 18.56], [0.95, 0.01, 19.17], [2.88, 1.83, 19.77], [0.96, 3.67, 20.4], [2.88, 5.46, 20.97], [0.96, 1.23, 21.6], [2.88, 3.04, 22.21], [0.96, 4.87, 22.81], [2.88, 0.6, 23.38], [0.96, 2.42, 24.03], [2.88, 4.26, 24.65], [0.96, 6.06, 25.25], [0.96, 9.1, 2.31], [2.88, 7.3, 2.91], [0.96, 11.52, 3.53], [2.88, 9.71, 4.18], [0.96, 7.9, 4.75], [2.89, 12.14, 5.34], [0.96, 10.32, 5.97], [2.87, 8.49, 6.58], [0.96, 6.68, 7.16], [2.89, 10.92, 7.78], [0.95, 9.11, 8.42], [2.87, 7.28, 8.99], [0.95, 11.53, 9.56], [2.92, 9.7, 10.17], [0.95, 7.88, 10.86], [2.88, 6.08, 11.4], [1.16, 10.32, 11.92], [2.89, 8.47, 12.66], [1.08, 6.44, 13.18], [1.06, 9.68, 14.38], [2.89, 11.58, 14.93], [0.96, 7.32, 15.56], [2.9, 9.14, 16.14], [0.96, 10.95, 16.73], [2.88, 6.72, 17.34], [0.96, 8.53, 17.98], [2.89, 10.35, 18.56], [0.96, 6.09, 19.15], [2.88, 7.9, 19.77], [0.96, 9.75, 20.4], [2.88, 11.54, 20.97], [0.96, 7.3, 21.59], [2.88, 9.12, 22.21], [0.96, 10.95, 22.81], [2.88, 6.68, 23.38], [0.96, 8.49, 24.02], [2.88, 10.34, 24.65], [0.96, 12.14, 25.25], [4.81, 9.09, 2.31], [6.73, 7.29, 2.91], [4.8, 11.52, 3.53], [6.73, 9.71, 4.17], [4.8, 7.9, 4.74], [6.73, 12.14, 5.35], [4.81, 10.32, 5.96], [6.73, 8.48, 6.57], [4.79, 6.69, 7.16], [6.73, 10.92, 7.78], [4.82, 9.1, 8.38], [6.72, 7.27, 8.98], [4.82, 11.54, 9.58], [6.73, 9.71, 10.21], [4.82, 7.85, 10.83], [6.72, 6.1, 11.41], [4.8, 10.27, 11.94], [6.72, 8.5, 12.68], [4.79, 6.57, 13.18], [4.81, 9.63, 14.37], [6.72, 11.5, 14.88], [4.8, 7.3, 15.61], [6.72, 9.13, 16.12], [4.81, 10.94, 16.71], [6.72, 6.7, 17.37], [4.81, 8.53, 17.99], [6.73, 10.34, 18.55], [4.81, 6.09, 19.18], [6.73, 7.91, 19.79], [4.8, 9.75, 20.4], [6.73, 11.54, 20.97], [4.8, 7.31, 21.6], [6.73, 9.12, 22.22], [4.81, 10.95, 22.81], [6.73, 6.68, 23.39], [4.8, 8.49, 24.03], [6.73, 10.34, 24.65], [4.81, 12.14, 25.25], [-2.88, 7.88, 10.86], [-0.96, 10.14, 12.96]], "top_of_the_easiest_route_A": [[-0.96, 8.61, 0.59], [-2.88, 6.67, 1.09], [-0.96, 10.94, 1.81], [-0.96, 7.9, 25.75], [-2.88, 9.71, 26.47], [-0.96, 11.64, 26.97], [2.88, 2.53, 0.59], [0.96, 0.59, 1.09], [2.88, 4.87, 1.81], [2.88, 1.83, 25.75], [0.96, 3.63, 26.47], [2.88, 5.57, 26.97], [2.88, 8.61, 0.59], [0.96, 6.67, 1.09], [2.88, 10.94, 1.81], [2.88, 7.9, 25.75], [0.96, 9.71, 26.47], [2.88, 11.64, 26.97], [6.73, 8.61, 0.59], [4.81, 6.67, 1.09], [6.73, 10.94, 1.81], [6.73, 7.9, 25.75], [4.81, 9.71, 26.47], [6.73, 11.64, 26.97], [-2.88, 9.1, 2.31], [-0.96, 7.3, 2.9], [-2.89, 11.53, 3.53], [-0.96, 9.72, 4.17], [-2.89, 7.91, 4.74], [-0.96, 12.16, 5.35], [-2.88, 10.34, 5.96], [-0.98, 8.51, 6.57], [-2.91, 6.72, 7.16], [-0.96, 10.95, 7.79], [-2.88, 9.12, 8.38], [-0.99, 7.31, 8.99], [-2.88, 11.56, 9.57], [-0.99, 9.73, 10.22], [-2.95, 7.88, 10.89], [-0.97, 6.15, 11.37], [-2.94, 10.29, 11.97], [-0.97, 8.51, 12.66], [-2.78, 6.47, 13.2], [-2.79, 9.64, 14.4], [-0.94, 11.47, 14.9], [-2.85, 7.26, 15.6], [-0.93, 9.08, 16.15], [-2.87, 10.92, 16.73], [-0.95, 6.66, 17.35], [-2.85, 8.49, 18.0], [-0.95, 10.31, 18.56], [-2.86, 6.06, 19.17], [-0.94, 7.88, 19.8], [-2.88, 9.72, 20.4], [-0.95, 11.52, 20.97], [-2.88, 7.29, 21.6], [-0.95, 9.1, 22.22], [-2.88, 10.93, 22.81], [-0.96, 6.67, 23.39], [-2.88, 8.48, 24.03], [-0.96, 10.34, 24.65], [-2.88, 12.13, 25.25], [0.96, 3.02, 2.31], [2.88, 1.23, 2.91], [0.96, 5.45, 3.54], [2.88, 3.64, 4.18], [0.96, 1.83, 4.75], [2.88, 6.08, 5.35], [0.95, 4.26, 5.97], [2.86, 2.42, 6.59], [0.95, 0.63, 7.18], [2.88, 4.86, 7.77], [0.94, 3.06, 8.44], [2.85, 1.24, 9.04], [0.95, 5.46, 9.58], [2.9, 3.67, 10.13], [0.92, 1.91, 11.04], [2.87, 0.02, 11.46], [1.84, 4.2, 12.38], [2.96, 2.09, 13.22], [1.04, 0.27, 13.28], [1.01, 3.43, 14.61], [2.86, 5.44, 14.83], [6.71, 7.79, 13.88], [2.99, 3.02, 16.14], [0.98, 4.83, 16.77], [2.92, 0.6, 17.34], [0.97, 2.41, 17.98], [2.9, 4.23, 18.56], [0.97, -0.01, 19.13], [2.89, 1.8, 19.77], [0.97, 3.64, 20.39], [2.9, 5.45, 20.97], [0.97, 1.2, 21.59], [2.89, 3.02, 22.21], [0.97, 4.85, 22.81], [2.89, 0.59, 23.38], [0.96, 2.4, 24.02], [2.89, 4.26, 24.65], [0.96, 6.05, 25.25], [0.96, 9.1, 2.31], [2.88, 7.3, 2.91], [0.96, 11.54, 3.53], [2.87, 9.72, 4.17], [0.95, 7.9, 4.75], [2.87, 12.16, 5.34], [0.95, 10.35, 5.96], [2.88, 8.52, 6.58], [0.96, 6.72, 7.18], [2.86, 10.96, 7.78], [0.93, 9.14, 8.38], [2.88, 7.31, 8.97], [0.94, 11.6, 9.62], [2.85, 9.74, 10.18], [0.93, 7.88, 10.8], [2.89, 6.2, 11.33], [0.93, 10.28, 11.92], [2.88, 8.54, 12.64], [0.99, 6.62, 13.14], [0.96, 9.61, 14.36], [2.9, 11.53, 14.91], [0.96, 7.26, 15.59], [2.89, 9.12, 16.11], [0.97, 10.9, 16.73], [2.88, 6.68, 17.33], [0.98, 8.49, 17.97], [2.89, 10.32, 18.55], [0.96, 6.07, 19.18], [2.88, 7.88, 19.78], [0.97, 9.72, 20.39], [2.89, 11.52, 20.96], [0.97, 7.29, 21.61], [2.89, 9.1, 22.21], [0.97, 10.94, 22.81], [2.89, 6.67, 23.39], [0.96, 8.49, 24.03], [2.88, 10.34, 24.65], [0.96, 12.13, 25.25], [4.8, 9.1, 2.31], [6.73, 7.3, 2.91], [4.8, 11.54, 3.53], [6.72, 9.72, 4.18], [4.8, 7.91, 4.75], [6.72, 12.16, 5.34], [4.79, 10.35, 5.96], [6.72, 8.5, 6.6], [4.81, 6.71, 7.16], [6.72, 10.96, 7.76], [4.79, 9.14, 8.39], [6.74, 7.31, 9.06], [4.78, 11.57, 9.55], [6.68, 9.76, 10.16], [4.82, 7.9, 10.82], [6.7, 6.08, 11.47], [4.68, 10.31, 11.89], [-0.6, 3.86, 12.68], [4.66, 6.49, 13.18], [4.77, 9.67, 14.36], [6.79, 11.54, 14.83], [4.79, 7.27, 15.57], [6.69, 9.11, 16.18], [4.82, 10.92, 16.72], [6.71, 6.67, 17.36], [4.8, 8.49, 17.99], [6.74, 10.31, 18.58], [4.8, 6.06, 19.17], [6.74, 7.88, 19.77], [4.81, 9.72, 20.4], [6.73, 11.53, 20.99], [4.81, 7.28, 21.6], [6.74, 9.1, 22.21], [4.81, 10.93, 22.82], [6.73, 6.67, 23.38], [4.81, 8.48, 24.03], [6.73, 10.34, 24.66], [4.81, 12.13, 25.25], [1.0, 1.13, 15.67]]}, "run_times": ["search for forms and paths on the learned potential PET-MAD, 23 runs (107 to 177 atoms): 2 to 2,240 s each on 8 vCPUs (AMD EPYC, Intel Xeon).", "search for forms and paths on the learned potential PET-MAD, 3 runs (175 to 177 atoms): 94 to 14,070 s each on 16 vCPUs (AMD EPYC, Intel Xeon).", "force constants on the learned potential PET-MAD, from which DFT's optimiser starts, 26 runs (175 to 177 atoms): 47 to 232 s each on 8 vCPUs (AMD EPYC, Intel Xeon).", "r²SCAN relaxations of forms, paths and saddles in the DFT code, 30 runs (175 to 177 atoms): 18 to 221 s each on one H100.", "r²SCAN single point, with a search for lower electronic states, in the DFT code, 28 runs (175 to 177 atoms): 66 to 109 s each on one H100.", "PBEsol stresses of the perfect crystal, for its lattice, in the DFT code (1 atoms): 5 s on 16 vCPUs (AMD EPYC).", "PBEsol single point, with a search for lower electronic states, in the DFT code, 11 runs (175 to 177 atoms): 27 to 42 s each on one H100.", "RPBE stresses of the perfect crystal, for its lattice, in the DFT code (1 atoms): 5 s on 16 vCPUs (AMD EPYC).", "RPBE single point, with a search for lower electronic states, in the DFT code, 11 runs (175 to 177 atoms): 28 to 41 s each on one H100.", "r²SCAN single point, with a search for lower electronic states, in the DFT code, 2 runs (108 to 176 atoms): 49 to 62 s each on one H200.", "r²SCAN relaxations of forms, paths and saddles in the DFT code, 5 runs (107 to 108 atoms): 470 to 850 s each on 8 vCPUs (AMD EPYC 9755).", "r²SCAN single point, with a search for lower electronic states, in the DFT code, 5 runs (107 to 108 atoms): 399 to 514 s each on 16 vCPUs (AMD EPYC).", "PBEsol single point, with a search for lower electronic states, in the DFT code, 4 runs (107 to 108 atoms): 206 to 289 s each on 8 vCPUs (AMD EPYC, AMD EPYC 9755).", "RPBE single point, with a search for lower electronic states, in the DFT code, 4 runs (107 to 108 atoms): 249 to 327 s each on 8 vCPUs (AMD EPYC)."]}